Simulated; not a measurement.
{"subject": "Diffusion of F along the Σ3 (110) twist boundary of W (bcc)", "series": ["Solutes and the host's own atoms diffusing along the Σ3 (110) twist boundary of W (bcc), in which the moving element changes", "Diffusion of F along grain boundaries of W (bcc), in which the boundary changes", "Diffusion of F along the Σ3 (110) twist boundary of metals, in which the host changes"], "method": "Plane-wave PAW r²SCAN, at a cutoff of 570 eV, with no spin–orbit coupling, zero-point energy, tunnelling or entropy. The periodic cell has 156 sites and one defect, 9.5 Å from its images. Its size is fixed, as are the atoms at its second boundary, 15.9 Å away on one side and 13.4 Å on the other side. The perfect crystal's cell has 128 sites, and meshes that are about as dense. A learned potential proposed the defect's forms and the hops between them, some of several atoms at once, within about 4.5 Å of the boundary. An optimiser of ours then relaxed on r²SCAN's forces the forms that might be lowest, and the forms and saddles of the lowest routes, aiming at 0.03 eV/Å, on 4 k-points and with a Gaussian smearing of 0.25 eV. Those runs had no spin. Hops in which atoms pass from site to site in a ring round the cell were left out. Each relaxed hop was traced from end to end, in steps that move no atom by more than about 1 Å, so a short one may have no points but its ends and its top. No frequencies were calculated. Each energy is a single point on 25 k-points, with a search for lower electronic states, extrapolated from a smearing of 0.15 eV. There the program solves a few k-points and interpolates to the rest, and the search's trials take a coarser mesh. The other methods are such single points on r²SCAN's deciding structures, on 25 k-points, scaled to their own volume of W: PBEsol (510 eV, lengths × 0.9952) and RPBE (510 eV, lengths × 1.0091). Lengths, charges and moments are r²SCAN's. A route is a chain of hops that carries F on without end, at least partly along the named direction, and its migration barrier is its highest point over that defect's lowest form. A guest and its vacancy or extra atom travel together, within about half the cell's width, so routes on which they part are left out. Each activation energy counts from the lowest state in its own cell, so where the boundary binds the mover it can have a higher one than the crystal and still carry more. An activation energy adds the cost of forming that defect from the lowest state of F in the same cell, with the host's atoms taken from or given to the perfect crystal.", "known_errors": "In random cases without a gap, a second search, twice as hard and on another potential, changed the easiest direction's value by 0.03 eV on average (2% of the mean value), and by over 0.1 eV in 4 of 32, and the other direction's by 0.02 eV on average (1% of the mean value), and by over 0.1 eV in 3 of 32. In tests, mostly of metals' grain boundaries, a new search in a cell of about twice the area changed the easiest direction's value by 0.15 eV on average (8% of the mean value), and by over 0.1 eV in 7 of 12, and the other direction's by 0.13 eV on average (6% of the mean value), and by over 0.1 eV in 3 of 11. One ordered boundary or interface at 0 K isn't a real one, which is more disordered and has many routes.", "lab_check": "This sort missed its lab check, of activation energies in metals. Differences between guests in one metal were off by 0.41 eV, or 148% of their measured size. Differences between metals' self-diffusion were off by 0.50 eV, or 54% of their measured size. Most guests' measurements are of the triple product, which includes segregation, and were compared with the route's top over the guest in the perfect crystal. The median of three of our higher-energy boundaries stood for a polycrystal. Each was taken in its easiest direction, though a real polycrystal needs the harder ones too.", "clean_boundary": {"method": "r²SCAN", "crystal": "bcc", "sigma": 3, "disorientation_deg": 60.0, "energy_J_m2": 0.885, "excess_volume_A": 0.08, "work_of_separation_J_m2": 6.17, "roomiest_hole_radius_A": 1.96, "roomiest_hole_radius_in_the_bulk_A": 1.77, "repeat_in_coincidence_cells": 1, "found_by": "A search of 3,055 trials on interatomic potentials, ranked by the learned PET-MAD, varied the grains' slide, the boundary's number of atoms and its repeat, at the crystal's composition. r²SCAN relaxed the lowest candidates, and this is the lowest of those that ended soundly, or the simplest that ties with it."}, "in_the_perfect_crystal": [{"defect": "F on a site", "searched": {"PET-MAD": {"starts": 5, "forms": 2}, "r²SCAN": {"forms": 1}}, "forms": [{"form": "A", "F": {"neighbours_A": {"W": [2.19, 2.33, 2.34, 2.34, 2.35]}, "next_atom_beyond_those_A": 3.35, "Voronoi_volume_A3": 14.9, "from_the_nearest_W_site_A": 1.06, "Bader_charge_e": -0.79}, "over_the_lowest_form_eV": {"r²SCAN": 0.0}}], "lowest_form_over_the_lowest_state_of_F_here_eV": {"r²SCAN": 0.0, "PBEsol": 0.0, "RPBE": 0.0}}, {"defect": "F in place of W, with one W vacancy", "not_calculated": "The learned potential put this defect's forms, and any routes that it found, over 1 eV above another's."}, {"defect": "F as an interstitial", "searched": {"PET-MAD": {"starts": 22, "forms": 2, "paths": 70}, "r²SCAN": {"forms": 1, "paths": 5, "further_tops_looked_at": 5}}, "forms": [{"form": "A", "F": {"neighbours_A": {"W": [2.01, 2.01, 2.02, 2.02]}, "next_atom_beyond_those_A": 2.9, "Voronoi_volume_A3": 10.8, "Bader_charge_e": -0.84}, "over_the_lowest_form_eV": {"r²SCAN": 0.0}}], "lowest_form_over_the_lowest_state_of_F_here_eV": {"r²SCAN": 0.59, "PBEsol": 0.68, "RPBE": 0.81}, "main_hops": [{"hop": 1, "between_forms": ["A", "A"], "atoms_that_move_A": [["F", 1.12]], "F_at_the_top": {"neighbours_A": {"W": [1.97, 1.97, 2.04, 2.37, 2.37]}, "next_atom_beyond_those_A": 2.8, "Voronoi_volume_A3": 10.9, "Bader_charge_e": -0.85}, "top_over_its_two_ends_eV": {"r²SCAN": [0.37, 0.37]}, "top_over_the_lowest_form_eV": {"r²SCAN": 0.37}}], "lowest_route_in_any_direction": {"hops_in_a_repeat": 4, "repeat_A": 3.17, "highest_hop": 1, "migration_barrier_eV": {"r²SCAN": 0.37, "PBEsol": 0.36, "RPBE": 0.33}}}], "at_the_boundary": [{"defect": "F on a site", "searched": {"PET-MAD": {"starts": 28, "forms": 13}, "r²SCAN": {"forms": 5}}, "forms": [{"form": "A", "F": {"height_A": 0.55, "neighbours_A": {"W": [2.13, 2.27, 2.34, 2.41]}, "next_atom_beyond_those_A": 2.99, "Voronoi_volume_A3": 15.4, "from_the_nearest_W_site_A": 0.88, "Bader_charge_e": -0.79}, "over_the_lowest_form_eV": {"r²SCAN": 0.0}}, {"form": "B", "F": {"height_A": 0.45, "neighbours_A": {"W": [2.13, 2.19, 2.35, 2.6]}, "next_atom_beyond_those_A": 3.04, "Voronoi_volume_A3": 15.4, "from_the_nearest_W_site_A": 0.87, "Bader_charge_e": -0.79}, "over_the_lowest_form_eV": {"r²SCAN": 0.0}}, {"form": "C", "F": {"height_A": 0.7, "neighbours_A": {"W": [2.13, 2.28, 2.35, 2.41]}, "next_atom_beyond_those_A": 2.99, "Voronoi_volume_A3": 15.3, "from_the_nearest_W_site_A": 0.88, "Bader_charge_e": -0.79}, "over_the_lowest_form_eV": {"r²SCAN": 0.03}}, {"form": "D", "F": {"height_A": 0.63, "neighbours_A": {"W": [2.14, 2.23, 2.35, 2.5]}, "next_atom_beyond_those_A": 3.01, "Voronoi_volume_A3": 15.4, "from_the_nearest_W_site_A": 0.87, "Bader_charge_e": -0.79}, "over_the_lowest_form_eV": {"r²SCAN": 0.03}}, {"form": "E", "F": {"height_A": 0.62, "neighbours_A": {"W": [2.14, 2.21, 2.35, 2.55]}, "next_atom_beyond_those_A": 3.03, "Voronoi_volume_A3": 15.4, "from_the_nearest_W_site_A": 0.86, "Bader_charge_e": -0.79}, "over_the_lowest_form_eV": {"r²SCAN": 0.03}}], "lowest_form_over_the_lowest_state_of_F_here_eV": {"r²SCAN": 0.0, "PBEsol": 0.0, "RPBE": 0.0}}, {"defect": "F in place of W, with one W vacancy", "not_calculated": "The learned potential put this defect's forms, and any routes that it found, over 1 eV above another's."}, {"defect": "F as an interstitial", "searched": {"PET-MAD": {"starts": 160, "forms": 69, "paths": 662}, "r²SCAN": {"forms": 12, "paths": 12, "further_tops_looked_at": 15}}, "forms": [{"form": "A", "F": {"height_A": 0.27, "neighbours_A": {"W": [2.07, 2.08, 2.13, 2.17, 2.19]}, "next_atom_beyond_those_A": 2.74, "Voronoi_volume_A3": 10.8, "Bader_charge_e": -0.85}, "over_the_lowest_form_eV": {"r²SCAN": 0.0}}, {"form": "B", "F": {"height_A": 0.4, "neighbours_A": {"W": [2.02, 2.02, 2.04, 2.06]}, "next_atom_beyond_those_A": 2.9, "Voronoi_volume_A3": 11.3, "Bader_charge_e": -0.84}, "over_the_lowest_form_eV": {"r²SCAN": 0.26}}, {"form": "C", "F": {"height_A": 0.57, "neighbours_A": {"W": [2.02, 2.02, 2.04, 2.06]}, "next_atom_beyond_those_A": 2.9, "Voronoi_volume_A3": 11.3, "Bader_charge_e": -0.84}, "over_the_lowest_form_eV": {"r²SCAN": 0.27}}, {"form": "D", "F": {"height_A": 0.57, "neighbours_A": {"W": [2.02, 2.02, 2.04, 2.06]}, "next_atom_beyond_those_A": 2.9, "Voronoi_volume_A3": 11.3, "Bader_charge_e": -0.84}, "over_the_lowest_form_eV": {"r²SCAN": 0.27}}, {"form": "E", "F": {"height_A": 0.63, "neighbours_A": {"W": [2.02, 2.02, 2.04, 2.05]}, "next_atom_beyond_those_A": 2.86, "Voronoi_volume_A3": 11.4, "Bader_charge_e": -0.84}, "over_the_lowest_form_eV": {"r²SCAN": 0.43}}, {"form": "F", "F": {"height_A": 0.63, "neighbours_A": {"W": [2.02, 2.02, 2.04, 2.05]}, "next_atom_beyond_those_A": 2.86, "Voronoi_volume_A3": 11.4, "Bader_charge_e": -0.84}, "over_the_lowest_form_eV": {"r²SCAN": 0.44}}, {"form": "G", "F": {"height_A": 0.06, "neighbours_A": {"W": [2.03, 2.03, 2.03, 2.04]}, "next_atom_beyond_those_A": 2.91, "Voronoi_volume_A3": 11.2, "Bader_charge_e": -0.84}, "over_the_lowest_form_eV": {"r²SCAN": 0.64}}, {"form": "H", "F": {"height_A": 0.1, "neighbours_A": {"W": [2.03, 2.03, 2.03, 2.04]}, "next_atom_beyond_those_A": 2.91, "Voronoi_volume_A3": 11.2, "Bader_charge_e": -0.84}, "over_the_lowest_form_eV": {"r²SCAN": 0.64}}], "lowest_form_over_the_lowest_state_of_F_here_eV": {"r²SCAN": 0.31, "PBEsol": 0.42, "RPBE": 0.61}, "main_hops": [{"hop": 1, "between_forms": ["F", "E"], "atoms_that_move_A": [["F", 1.0]], "F_at_the_top": {"height_A": 0.66, "neighbours_A": {"W": [2.01, 2.01, 2.03, 2.4, 2.4]}, "next_atom_beyond_those_A": 2.91, "Voronoi_volume_A3": 11.6, "Bader_charge_e": -0.84}, "top_over_its_two_ends_eV": {"r²SCAN": [0.21, 0.21]}, "top_over_the_lowest_form_eV": {"r²SCAN": 0.65}}, {"hop": 2, "between_forms": ["A", "D"], "atoms_that_move_A": [["F", 1.24]], "F_at_the_top": {"height_A": 0.44, "neighbours_A": {"W": [2.04, 2.05, 2.05, 2.42, 2.45, 2.51]}, "next_atom_beyond_those_A": 2.99, "Voronoi_volume_A3": 11.0, "Bader_charge_e": -0.84}, "top_over_its_two_ends_eV": {"r²SCAN": [0.71, 0.44]}, "top_over_the_lowest_form_eV": {"r²SCAN": 0.71}}, {"hop": 3, "between_forms": ["G", "B"], "atoms_that_move_A": [["F", 1.08]], "F_at_the_top": {"height_A": 0.06, "neighbours_A": {"W": [1.99, 2.03, 2.03]}, "next_atom_beyond_those_A": 2.27, "Voronoi_volume_A3": 11.2, "Bader_charge_e": -0.85}, "top_over_its_two_ends_eV": {"r²SCAN": [0.09, 0.47]}, "top_over_the_lowest_form_eV": {"r²SCAN": 0.72}}, {"hop": 4, "between_forms": ["D", "H"], "atoms_that_move_A": [["F", 1.08]], "F_at_the_top": {"height_A": 0.22, "neighbours_A": {"W": [1.99, 2.03, 2.03]}, "next_atom_beyond_those_A": 2.27, "Voronoi_volume_A3": 11.2, "Bader_charge_e": -0.85}, "top_over_its_two_ends_eV": {"r²SCAN": [0.46, 0.09]}, "top_over_the_lowest_form_eV": {"r²SCAN": 0.73}}, {"hop": 5, "between_forms": ["C", "H"], "atoms_that_move_A": [["F", 1.07]], "F_at_the_top": {"height_A": 0.22, "neighbours_A": {"W": [1.99, 2.03, 2.03]}, "next_atom_beyond_those_A": 2.27, "Voronoi_volume_A3": 11.2, "Bader_charge_e": -0.85}, "top_over_its_two_ends_eV": {"r²SCAN": [0.46, 0.1]}, "top_over_the_lowest_form_eV": {"r²SCAN": 0.73}}, {"hop": 6, "between_forms": ["E", "B"], "atoms_that_move_A": [["F", 1.58]], "F_at_the_top": {"height_A": 0.32, "neighbours_A": {"W": [2.0, 2.04, 2.08, 2.29, 2.3]}, "next_atom_beyond_those_A": 2.85, "Voronoi_volume_A3": 11.1, "Bader_charge_e": -0.85}, "top_over_its_two_ends_eV": {"r²SCAN": [0.33, 0.51]}, "top_over_the_lowest_form_eV": {"r²SCAN": 0.76}}, {"hop": 7, "between_forms": ["F", "G"], "atoms_that_move_A": [["F", 1.18]], "F_at_the_top": {"height_A": 0.33, "neighbours_A": {"W": [2.0, 2.04, 2.08, 2.27, 2.31]}, "next_atom_beyond_those_A": 2.86, "Voronoi_volume_A3": 11.1, "Bader_charge_e": -0.85}, "top_over_its_two_ends_eV": {"r²SCAN": [0.33, 0.13]}, "top_over_the_lowest_form_eV": {"r²SCAN": 0.76}}], "lowest_route_along_[1-12]": {"hops_in_a_repeat": 8, "repeat_A": {"[1-12]": 7.76, "[1-1-1]": 0.0}, "highest_hop": 5, "migration_barrier_eV": {"r²SCAN": 0.73, "PBEsol": 0.72, "RPBE": 0.65}}, "lowest_route_along_[1-1-1]": {"hops_in_a_repeat": 4, "repeat_A": {"[1-12]": 0.0, "[1-1-1]": 2.74}, "highest_hop": 7, "migration_barrier_eV": {"r²SCAN": 0.76, "PBEsol": 0.76, "RPBE": 0.7}}}], "result": {"in the perfect crystal": {"carried_in_r²SCAN_by": "F as an interstitial", "activation_energy_eV": {"r²SCAN": 0.96, "PBEsol": 1.04, "RPBE": 1.14}}, "along [1-12]": {"carried_in_r²SCAN_by": "F as an interstitial", "activation_energy_eV": {"r²SCAN": 1.05, "PBEsol": 1.15, "RPBE": 1.26}}, "along [1-1-1]": {"carried_in_r²SCAN_by": "F as an interstitial", "activation_energy_eV": {"r²SCAN": 1.08, "PBEsol": 1.18, "RPBE": 1.31}}, "segregation_energy_eV_negative_if_bound": {"r²SCAN": -1.1, "PBEsol": -1.01, "RPBE": -1.02}, "easiest_top_over_the_lowest_state_in_the_perfect_crystal_eV": {"r²SCAN": -0.05, "PBEsol": 0.13, "RPBE": 0.24}, "easiest_direction_less_the_perfect_crystal_eV": {"r²SCAN": 0.09, "PBEsol": 0.1, "RPBE": 0.12}, "agreement": "The methods agree on the sign. In r²SCAN, PBEsol and RPBE the activation energy is higher along the boundary. They span 0.03 eV, or 25% of the largest.", "with_the_segregation_energy_counted": {"about": "That difference plus the segregation energy is the change in the activation energy of the flux of F, while it's dilute and in equilibrium with the perfect crystal. A strongly bound one soon fills its sites, and then gains less.", "easiest_direction_less_the_perfect_crystal_eV": {"r²SCAN": -1.01, "PBEsol": -0.91, "RPBE": -0.9}, "agreement": "The methods agree on the sign. In r²SCAN, PBEsol and RPBE that flux has a lower activation energy along the boundary. They span 0.11 eV, or 11% of the largest."}, "log10_rates": {"about": "The common logarithm of (kT/h) exp(−E/kT), per second, with that activation energy as E. The prefactor is assumed, and entropies and correlation are left out, so it may be off by a few powers of ten.", "at_100_C": {"easiest direction": {"r²SCAN": -1.3, "PBEsol": -2.6, "RPBE": -4.1, "spread": 2.8}, "perfect crystal": {"r²SCAN": -0.1, "PBEsol": -1.2, "RPBE": -2.5, "spread": 2.4}}, "at_400_C": {"easiest direction": {"r²SCAN": 5.3, "PBEsol": 4.5, "RPBE": 3.7, "spread": 1.6}, "perfect crystal": {"r²SCAN": 6.0, "PBEsol": 5.4, "RPBE": 4.6, "spread": 1.4}}}}, "structures": {"of": "F as an interstitial, at the boundary, relaxed in r²SCAN", "cell_A": [[7.7624, 5.4888, 0.0], [-7.7624, 5.4888, 0.0], [3.8812, 0.0, 29.2921]], "boundary_at_z_A": 14.65, "symbols": "W W W W W W W W W W W W W W W W W W W W W W W W W W W W W W W W W W W W W W W W W W W W W W W W W W W W W W W W W W W W W W W W W W W W W W W W W W W W W W W W W W W W W W W W W W W W W W W W W W W W W W W W W W W W W W W W W W W W W W W W W W W W W W W W W W W W W W W W W W W W W W W W W W W W W W W W W W W W F", "lowest_form_A": [[10.36, 1.82, 26.9], [5.17, 0.93, 26.9], [7.76, 0.0, 26.98], [3.88, 0.0, 29.22], [6.48, 0.93, 29.29], [9.05, 1.82, 29.29], [10.36, 4.56, 26.9], [5.17, 3.67, 26.9], [7.76, 2.74, 26.98], [3.88, 2.74, 29.22], [6.48, 3.67, 29.29], [9.05, 4.56, 29.29], [10.36, 7.31, 26.9], [5.17, 6.42, 26.9], [7.76, 5.49, 26.98], [3.88, 5.49, 29.22], [6.48, 6.42, 29.29], [9.05, 7.31, 29.29], [10.36, 10.05, 26.9], [5.17, 9.16, 26.9], [7.76, 8.23, 26.98], [3.88, 8.23, 29.22], [6.48, 9.16, 29.29], [9.05, 10.05, 29.29], [1.29, 1.83, 2.2], [6.47, 0.92, 2.2], [3.88, 0.0, 2.22], [7.76, 0.0, 4.43], [5.17, 1.83, 4.44], [2.58, 0.92, 4.44], [6.46, 0.91, 6.67], [1.28, 1.83, 6.67], [3.88, 0.0, 6.67], [2.58, 0.92, 8.91], [5.16, 1.83, 8.91], [7.75, -0.0, 8.91], [3.86, -0.0, 11.14], [6.46, 0.92, 11.14], [9.03, 1.82, 11.14], [5.17, 1.83, 13.36], [2.66, 1.06, 13.29], [7.75, -0.0, 13.44], [3.98, 0.02, 15.73], [9.06, 0.91, 15.76], [6.48, 1.82, 15.76], [2.6, 1.84, 17.99], [5.18, 0.92, 17.98], [7.77, -0.0, 18.0], [3.89, 0.0, 20.22], [6.47, 1.82, 20.23], [9.06, 0.91, 20.22], [5.18, 0.92, 22.46], [10.35, 1.83, 22.46], [7.77, -0.0, 22.47], [3.88, -0.0, 24.68], [9.06, 0.91, 24.7], [6.47, 1.83, 24.7], [1.29, 4.57, 2.2], [6.47, 3.66, 2.2], [3.88, 2.74, 2.22], [7.76, 2.74, 4.43], [5.17, 4.57, 4.44], [2.58, 3.66, 4.44], [6.46, 3.66, 6.67], [1.28, 4.58, 6.67], [3.87, 2.74, 6.67], [2.58, 3.66, 8.9], [5.17, 4.58, 8.9], [7.75, 2.75, 8.91], [3.88, 2.76, 11.11], [6.45, 3.66, 11.14], [9.04, 4.57, 11.15], [5.14, 4.57, 13.36], [2.59, 3.68, 13.37], [7.73, 2.71, 13.43], [3.9, 2.75, 15.69], [9.05, 3.53, 15.85], [6.48, 4.55, 15.76], [2.6, 4.58, 17.98], [5.18, 3.66, 17.98], [7.76, 2.73, 18.01], [3.89, 2.75, 20.22], [6.48, 4.57, 20.22], [9.06, 3.66, 20.22], [5.18, 3.66, 22.46], [10.35, 4.57, 22.46], [7.77, 2.74, 22.47], [3.88, 2.74, 24.68], [9.06, 3.66, 24.7], [6.47, 4.57, 24.7], [1.29, 7.32, 2.2], [6.47, 6.4, 2.2], [3.88, 5.49, 2.22], [7.76, 5.49, 4.43], [5.17, 7.32, 4.44], [2.58, 6.41, 4.44], [6.46, 6.4, 6.67], [1.28, 7.32, 6.67], [3.87, 5.49, 6.67], [2.58, 6.41, 8.9], [5.17, 7.32, 8.9], [7.76, 5.49, 8.91], [3.86, 5.49, 11.12], [6.45, 6.41, 11.13], [9.04, 7.32, 11.15], [5.16, 7.3, 13.36], [2.59, 6.4, 13.37], [7.57, 5.53, 13.36], [3.9, 5.49, 15.69], [9.02, 6.54, 15.86], [6.47, 7.32, 15.77], [2.61, 7.3, 18.0], [5.18, 6.4, 17.98], [7.78, 5.49, 17.99], [3.89, 5.48, 20.22], [6.48, 7.31, 20.22], [9.06, 6.4, 20.22], [5.18, 6.4, 22.46], [10.35, 7.32, 22.46], [7.77, 5.49, 22.47], [3.88, 5.49, 24.68], [9.06, 6.4, 24.7], [6.47, 7.32, 24.7], [1.29, 10.06, 2.2], [6.47, 9.15, 2.2], [3.88, 8.23, 2.22], [7.76, 8.23, 4.43], [5.17, 10.06, 4.44], [2.58, 9.15, 4.44], [6.46, 9.15, 6.67], [1.28, 10.07, 6.67], [3.87, 8.24, 6.67], [2.58, 9.15, 8.91], [5.17, 10.06, 8.91], [7.75, 8.24, 8.91], [3.88, 8.23, 11.12], [6.46, 9.15, 11.15], [9.04, 10.06, 11.15], [5.16, 10.05, 13.38], [2.65, 9.02, 13.31], [7.74, 8.24, 13.44], [3.9, 8.24, 15.71], [9.06, 9.17, 15.77], [6.49, 10.05, 15.77], [2.6, 10.06, 17.98], [5.18, 9.14, 17.99], [7.76, 8.25, 18.02], [3.89, 8.23, 20.22], [6.47, 10.06, 20.23], [9.06, 9.15, 20.22], [5.18, 9.15, 22.46], [10.35, 10.06, 22.46], [7.77, 8.23, 22.47], [3.88, 8.23, 24.68], [9.06, 9.15, 24.7], [6.47, 10.06, 24.7], [1.63, -0.37, 14.38]], "top_of_the_easiest_route_A": [[10.36, 1.82, 26.9], [5.17, 0.93, 26.9], [7.76, 0.0, 26.98], [3.88, 0.0, 29.22], [6.48, 0.93, 29.29], [9.05, 1.82, 29.29], [10.36, 4.56, 26.9], [5.17, 3.67, 26.9], [7.76, 2.74, 26.98], [3.88, 2.74, 29.22], [6.48, 3.67, 29.29], [9.05, 4.56, 29.29], [10.36, 7.31, 26.9], [5.17, 6.42, 26.9], [7.76, 5.49, 26.98], [3.88, 5.49, 29.22], [6.48, 6.42, 29.29], [9.05, 7.31, 29.29], [10.36, 10.05, 26.9], [5.17, 9.16, 26.9], [7.76, 8.23, 26.98], [3.88, 8.23, 29.22], [6.48, 9.16, 29.29], [9.05, 10.05, 29.29], [1.3, 1.82, 2.2], [6.48, 0.91, 2.2], [3.89, -0.01, 2.22], [7.77, -0.02, 4.43], [5.19, 1.81, 4.43], [2.6, 0.9, 4.43], [6.49, 0.89, 6.67], [1.31, 1.81, 6.66], [3.9, -0.02, 6.67], [2.62, 0.89, 8.89], [5.2, 1.8, 8.9], [7.79, -0.03, 8.9], [3.91, -0.04, 11.12], [6.5, 0.87, 11.14], [9.08, 1.79, 11.14], [5.13, 1.79, 13.35], [2.63, 0.89, 13.36], [7.88, -0.28, 13.28], [3.9, 0.01, 15.68], [9.1, 0.93, 15.82], [6.33, 1.98, 16.0], [2.57, 1.85, 17.99], [5.14, 0.94, 18.02], [7.74, 0.02, 18.0], [3.86, 0.01, 20.23], [6.45, 1.85, 20.24], [9.04, 0.94, 20.22], [5.16, 0.93, 22.47], [10.34, 1.84, 22.47], [7.75, 0.01, 22.47], [3.88, 0.01, 24.68], [9.05, 0.92, 24.7], [6.47, 1.84, 24.7], [1.3, 4.57, 2.2], [6.48, 3.65, 2.2], [3.89, 2.74, 2.22], [7.78, 2.73, 4.43], [5.19, 4.56, 4.43], [2.6, 3.65, 4.43], [6.49, 3.63, 6.67], [1.31, 4.55, 6.67], [3.9, 2.72, 6.66], [2.62, 3.62, 8.89], [5.2, 4.54, 8.9], [7.79, 2.71, 8.9], [3.92, 2.7, 11.13], [6.5, 3.64, 11.14], [9.09, 4.56, 11.11], [5.17, 4.53, 13.37], [2.63, 3.62, 13.36], [7.83, 2.91, 13.3], [3.83, 2.78, 15.72], [9.04, 3.7, 15.76], [6.46, 4.61, 15.77], [2.57, 4.6, 18.0], [5.12, 3.72, 18.03], [7.75, 2.78, 18.03], [3.86, 2.76, 20.23], [6.45, 4.6, 20.23], [9.05, 3.68, 20.23], [5.16, 3.68, 22.47], [10.34, 4.58, 22.46], [7.75, 2.76, 22.47], [3.88, 2.75, 24.68], [9.05, 3.66, 24.7], [6.47, 4.58, 24.7], [1.3, 7.31, 2.2], [6.48, 6.4, 2.2], [3.89, 5.48, 2.22], [7.78, 5.47, 4.43], [5.19, 7.3, 4.43], [2.6, 6.39, 4.43], [6.49, 6.38, 6.66], [1.31, 7.3, 6.67], [3.9, 5.46, 6.66], [2.61, 6.37, 8.9], [5.2, 7.28, 8.9], [7.78, 5.46, 8.9], [3.91, 5.45, 11.13], [6.49, 6.37, 11.14], [9.09, 7.27, 11.13], [5.18, 7.27, 13.36], [2.62, 6.37, 13.36], [7.78, 5.48, 13.43], [3.87, 5.52, 15.7], [9.05, 6.44, 15.76], [6.47, 7.33, 15.76], [2.58, 7.34, 17.98], [5.16, 6.43, 17.98], [7.75, 5.52, 18.0], [3.86, 5.52, 20.23], [6.46, 7.34, 20.23], [9.04, 6.42, 20.23], [5.17, 6.42, 22.46], [10.34, 7.33, 22.47], [7.75, 5.5, 22.47], [3.88, 5.5, 24.68], [9.05, 6.41, 24.7], [6.47, 7.33, 24.7], [1.3, 10.06, 2.2], [6.48, 9.14, 2.2], [3.89, 8.22, 2.22], [7.78, 8.22, 4.43], [5.19, 10.04, 4.43], [2.6, 9.14, 4.43], [6.49, 9.12, 6.66], [1.31, 10.04, 6.66], [3.9, 8.21, 6.67], [2.61, 9.12, 8.9], [5.2, 10.03, 8.9], [7.79, 8.2, 8.9], [3.9, 8.19, 11.12], [6.49, 9.09, 11.12], [9.1, 10.0, 11.1], [5.18, 9.99, 13.35], [2.62, 9.14, 13.35], [7.8, 8.15, 13.42], [3.86, 8.26, 15.68], [9.03, 9.18, 15.76], [6.45, 10.01, 15.77], [2.58, 10.09, 17.98], [5.15, 9.16, 17.98], [7.75, 8.26, 18.0], [3.87, 8.25, 20.22], [6.45, 10.08, 20.23], [9.04, 9.17, 20.23], [5.17, 9.16, 22.46], [10.34, 10.07, 22.46], [7.75, 8.25, 22.47], [3.88, 8.24, 24.68], [9.05, 9.15, 24.7], [6.47, 10.07, 24.7], [7.34, 1.3, 14.43]]}, "run_times": ["search for forms and paths on the learned potential PET-MAD, 22 runs (127 to 157 atoms): 2 to 1,471 s each on 8 vCPUs (AMD EPYC, Intel Xeon).", "search for forms and paths on the learned potential PET-MAD, 2 runs (155 to 157 atoms): 1,902 to 8,118 s each on 16 vCPUs (AMD EPYC, Intel Xeon).", "r²SCAN relaxations of forms, paths and saddles in the DFT code, 43 runs (128 to 157 atoms): 172 to 2,345 s each on 16 vCPUs (AMD EPYC, Intel Xeon).", "r²SCAN single point, with a search for lower electronic states, in the DFT code, 20 runs (129 to 157 atoms): 44 to 100 s each on one H100.", "PBEsol stresses of the perfect crystal, for its lattice, in the DFT code (1 atoms): 4 s on 16 vCPUs (AMD EPYC).", "PBEsol single point, with a search for lower electronic states, in the DFT code, 7 runs (129 to 156 atoms): 17 to 36 s each on one H100.", "RPBE stresses of the perfect crystal, for its lattice, in the DFT code (1 atoms): 5 s on 16 vCPUs (AMD EPYC).", "RPBE single point, with a search for lower electronic states, in the DFT code, 6 runs (156 atoms): 30 to 36 s each on one H100.", "r²SCAN single point, with a search for lower electronic states, in the DFT code, 3 runs (128 to 157 atoms): 372 to 2,383 s each on 16 vCPUs (AMD EPYC, Intel Xeon).", "PBEsol single point, with a search for lower electronic states, in the DFT code, 6 runs (128 to 157 atoms): 125 to 1,750 s each on 16 vCPUs (AMD EPYC, Intel Xeon).", "RPBE single point, with a search for lower electronic states, in the DFT code, 6 runs (128 to 157 atoms): 130 to 1,064 s each on 16 vCPUs (AMD EPYC, Intel Xeon).", "r²SCAN single point, with a search for lower electronic states, in the DFT code, 2 runs (128 to 129 atoms): 40 to 42 s each on one H200.", "PBEsol single point, with a search for lower electronic states, in the DFT code, 2 runs (128 to 129 atoms): 18 to 19 s each on one H200.", "RPBE single point, with a search for lower electronic states, in the DFT code, 3 runs (128 to 129 atoms): 16 to 21 s each on one H200.", "r²SCAN relaxations of forms, paths and saddles in the DFT code, 5 runs (129 atoms): 147 to 1,610 s each on 8 vCPUs (AMD EPYC).", "r²SCAN relaxations of forms, paths and saddles in the DFT code, in which at least one calculation stopped for want of memory: 202 s on 8 vCPUs (AMD EPYC)."]}